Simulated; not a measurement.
{"material": "amorphous Si₅₄Y₃₇Ti₉ oxynitride with 17% N", "family": "silicate, aluminate and oxynitride glasses", "design": {"Al": 0, "Mg": 0, "Sr": 0, "La": 0, "Y": 37, "Sc": 0, "Ta": 0, "Ti": 9, "nitrogen": 17}, "nominal_atomic_percent": {"Si": 20.2, "Y": 13.84, "Ti": 3.37, "O": 51.95, "N": 10.64}, "method": "One small cell of this glass, which a learned potential quenched from the melt. r²SCAN in the DFT code relaxed the atoms without spin, in a cell whose volume the potential had set, and HSE06 was run on the result. A gap lies between a cell's highest filled and lowest empty levels at Γ, so tail and defect states count. The formation energy is from the elements' crystals and O₂ and N₂ molecules, with no correction. The quench is many orders of magnitude faster than any real melt's, and the glass has no hydrogen or pores, so a deposited film may be denser or lighter. This composition may crystallise, unmix or lose nitrogen when it is really melted.", "check_against_measurements": "None of these values has been checked against measurements.", "atoms_in_the_cell": {"N": 8, "O": 42, "Si": 16, "Ti": 2, "Y": 12}, "shows_crystalline_order": false, "formation_energy_ev_per_atom": -2.94, "r2scan_gap_ev": 2.556, "hse06_gap_ev": 3.654, "relaxation": {"converged": true, "steps": 8, "energy_change_ev": -0.168, "largest_force_left_ev_per_angstrom": 0.055}, "structure_from_the_learned_potential": {"cubic_cell_side_angstrom": 10.201, "positions_angstrom": {"N": [[8.03, 8.297, 2.24], [5.154, 8.853, 1.683], [3.412, 4.249, 7.989], [3.679, 10.079, 9.559], [8.403, 3.278, 3.719], [1.547, 0.854, 8.265], [6.977, 7.966, 9.836], [0.185, 9.715, 1.165]], "O": [[0.305, 2.607, 1.188], [3.091, 6.918, 6.77], [8.476, 4.605, 6.287], [4.007, 5.244, 5.008], [8.8, 6.842, 7.806], [1.933, 5.21, 0.464], [4.556, 8.181, 4.731], [3.484, 1.517, 2.081], [6.264, 3.667, 5.296], [0.323, 9.52, 6.258], [9.981, 3.326, 8.886], [7.956, 2.607, 0.025], [7.022, 1.14, 4.743], [0.537, 7.043, 1.735], [9.802, 6.578, 5.218], [4.225, 7.385, 9.719], [5.992, 5.394, 9.202], [7.662, 8.388, 5.359], [4.506, 1.646, 4.349], [1.502, 0.535, 3.993], [3.436, 9.569, 6.737], [8.866, 4.871, 0.6], [0.915, 4.737, 2.978], [0.751, 5.402, 7.199], [9.881, 8.917, 3.766], [5.768, 7.327, 7.526], [5.925, 3.168, 7.617], [4.827, 2.817, 10.0], [2.807, 6.382, 2.798], [6.542, 0.714, 7.141], [8.698, 0.85, 2.74], [6.254, 2.0, 2.381], [0.948, 7.741, 9.566], [9.008, 0.058, 8.306], [6.284, 6.348, 1.622], [2.085, 8.354, 4.818], [4.759, 3.968, 2.531], [7.266, 5.83, 4.266], [3.968, 1.684, 7.507], [2.617, 8.801, 1.326], [1.479, 3.493, 5.236], [9.797, 1.815, 6.648]], "Si": [[0.868, 9.467, 4.745], [7.563, 1.838, 3.396], [9.196, 9.548, 2.336], [1.086, 8.345, 0.869], [1.597, 5.733, 1.928], [4.475, 3.013, 8.462], [9.425, 3.374, 0.217], [4.06, 8.837, 0.381], [0.116, 0.457, 7.422], [6.588, 7.976, 1.343], [4.664, 2.385, 2.841], [5.778, 6.986, 9.129], [7.681, 4.32, 4.815], [3.168, 0.318, 8.045], [9.476, 5.893, 6.686], [3.412, 8.202, 5.88]], "Ti": [[5.748, 1.839, 5.905], [8.384, 7.442, 4.157]], "Y": [[8.04, 2.203, 8.052], [0.417, 2.671, 3.561], [6.353, 4.062, 0.783], [5.145, 5.239, 6.764], [7.43, 8.88, 7.456], [3.721, 9.779, 3.325], [1.877, 5.579, 4.915], [1.844, 1.07, 0.496], [9.023, 6.872, 10.057], [2.365, 6.103, 8.749], [4.89, 6.132, 3.323], [1.39, 3.141, 7.322]]}}, "structure_relaxed_by_dft": {"cubic_cell_side_angstrom": 10.201, "positions_angstrom": {"N": [[7.993, 8.319, 2.293], [5.112, 8.776, 1.72], [3.465, 4.295, 7.973], [3.717, 10.064, 9.554], [8.393, 3.298, 3.689], [1.539, 0.822, 8.289], [6.959, 7.983, 9.848], [0.142, 9.701, 1.161]], "O": [[0.329, 2.59, 1.168], [3.019, 6.96, 6.724], [8.503, 4.592, 6.262], [4.049, 5.267, 4.989], [8.782, 6.823, 7.798], [1.923, 5.233, 0.457], [4.582, 8.203, 4.745], [3.492, 1.517, 2.088], [6.282, 3.643, 5.286], [0.363, 9.515, 6.253], [9.988, 3.301, 8.871], [7.97, 2.593, 0.017], [7.058, 1.196, 4.805], [0.505, 7.038, 1.729], [9.792, 6.599, 5.228], [4.227, 7.354, 9.731], [6.054, 5.386, 9.208], [7.613, 8.389, 5.354], [4.512, 1.646, 4.365], [1.466, 0.584, 3.972], [3.463, 9.599, 6.736], [8.903, 4.837, 0.608], [0.884, 4.747, 2.99], [0.75, 5.375, 7.196], [9.865, 8.913, 3.788], [5.746, 7.318, 7.54], [5.932, 3.147, 7.595], [4.836, 2.845, 9.997], [2.774, 6.379, 2.804], [6.477, 0.688, 7.153], [8.705, 0.863, 2.783], [6.247, 1.939, 2.41], [0.923, 7.745, 9.559], [8.99, 0.043, 8.268], [6.343, 6.324, 1.625], [2.145, 8.451, 4.741], [4.787, 3.959, 2.539], [7.266, 5.85, 4.298], [3.893, 1.739, 7.545], [2.583, 8.817, 1.289], [1.494, 3.484, 5.224], [9.835, 1.802, 6.647]], "Si": [[0.875, 9.497, 4.727], [7.56, 1.849, 3.411], [9.173, 9.555, 2.355], [1.048, 8.334, 0.864], [1.568, 5.732, 1.923], [4.495, 3.043, 8.464], [9.441, 3.346, 0.199], [4.053, 8.815, 0.38], [0.12, 0.44, 7.417], [6.59, 7.96, 1.36], [4.676, 2.376, 2.846], [5.782, 6.967, 9.136], [7.684, 4.331, 4.805], [3.172, 0.321, 8.063], [9.486, 5.884, 6.686], [3.417, 8.237, 5.871]], "Ti": [[5.746, 1.839, 5.915], [8.377, 7.45, 4.188]], "Y": [[8.067, 2.189, 8.042], [0.409, 2.687, 3.543], [6.368, 4.064, 0.79], [5.189, 5.224, 6.743], [7.382, 8.881, 7.479], [3.704, 9.786, 3.338], [1.919, 5.555, 4.924], [1.83, 1.042, 0.498], [9.0, 6.807, 10.039], [2.368, 6.13, 8.738], [4.856, 6.185, 3.284], [1.446, 3.113, 7.307]]}}, "run_times": ["a learned potential's quench at 7 K/ps in LAMMPS, 4 melts to a run, 4 runs (398 to 401 atoms): 4,079 to 4,093 s each on 4 vCPUs (AMD EPYC).", "a learned potential's quench of 6 small cells in LAMMPS (80 atoms): 233 s on 4 vCPUs (AMD EPYC).", "r²SCAN relaxation, 6 runs (80 to 83 atoms): 23 to 66 s each on 16 vCPUs (AMD EPYC, Intel Xeon).", "r²SCAN single point, 6 runs (80 to 83 atoms): 5 to 14 s each on 16 vCPUs (AMD EPYC, Intel Xeon).", "HSE06 single point, 6 runs (80 to 83 atoms): 12 to 26 s each on 16 vCPUs (AMD EPYC, Intel Xeon)."]}